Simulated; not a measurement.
{"material": "I-43d Bi₄Si₃O₁₂(110) on Cmcm BaPdS₂(010)", "family": "junctions of semiconductors and insulators", "design": {"substrate": "BaPdS2", "film": "Bi4Si3O12", "fit": 1}, "method": "One abrupt interface between two stoichiometric slabs in vacuum, at 0 K, with the film strained to the substrate. Indices are on the axes of each space group's standard setting. Each crystal was relaxed beforehand in r²SCAN+rVV10 in VASP. The learned potential PET-MAD ranked its faces and endings, and with D3 chose the arrangement, and but for magnetic metals and some other magnets set the film's thinning and inner displacements and each slab's far face, which DFT holds as they are. r²SCAN+rVV10 in our DFT code (PAW, 480 eV, dipole correction) relaxed up to 6 Å on each side of the interface, and the same atoms of each slab alone, for up to three pairs of endings. The values are those of the pair with the highest work of separation less the cost of its two cuts, which is the potential's less what the bare slabs gain in DFT. Band edges are those of the unstrained bulk crystals in HSE06, plus any spin–orbit shift, lined up by the atoms' potentials in each slab's middle, and followed to the interface along any field there. The spin–orbit shifts of Bi₄Si₃O₁₂ are HSE06's own, on that build. They're how far the whole zone's edges move, against the mean potential, when the coupling is turned on. The spin–orbit shifts of BaPdS₂ are from r²SCAN in VASP.", "check_against_measurements": {"summary": "The valence offsets were compared with published measurements on 103 pairs, whatever face was measured, and the conduction offsets on 40, many of them derived from measured gaps. They were 0.91 and 0.93 eV off (root mean square). Half of the valence offsets were within 0.38 eV, but 19 missed by over 1 eV, and the worst by 3.9 eV. Sorted afterwards, those with a face that is said to be made neutral by a partly filled plane, or with a warning of a field, did no better than predicting no change, and those with a gap of over 6 eV were about 1.2 eV off. The work and the dipole are unchecked. About a fifth of the library was added after this comparison: most of its magnets, ordered alloys and semimetals, every crystal of over 24 atoms, and those with Pr, Nd or a noble gas.", "properties": {"valence offset": {"bar": "missed, with a mean error in a change of 0.92 eV, against a bar of 0.35 and 1.76 for predicting no change", "least_change_taken_as_resolved": "0.95 eV"}, "conduction offset": {"bar": "missed, with a mean error in a change of 0.70 eV, against a bar of 0.35 and 1.42 for predicting no change", "least_change_taken_as_resolved": "0.95 eV"}}}, "warnings": ["Only those faces of Bi₄Si₃O₁₂ that have small cells were tried, so it may have one of lower energy.", "Nothing tests how far the two crystals would react in time, or whether this interface could be grown. Other faces, endings or oxygen contents can give very different values."], "caution": "Some of these results are doubtful; see the notes after them.", "substrate": {"formula": "BaPdS2", "space_group": "Cmcm", "lattice_lengths_A": [6.777, 10.667, 5.605], "face": "(010)", "cells_in_the_ending": 1, "outer_planes_before_relaxing": "Ba, S₂ at 0.6 Å, Pd₂ at 1.6 Å, S₂ at 2.6 Å", "on_the_relaxed_bare_face": "each element's outermost atom lies at a depth of 0.0 Å for Ba, 0.4 Å for S and 1.4 Å for Pd", "hse06_gap_eV": 1.2, "r2scan_rvv10_gap_without_spin_orbit_coupling_eV": 0.33, "spin_orbit_coupling_included": true, "bare_ionisation_energy_eV": 4.15, "bare_electron_affinity_eV": 2.95}, "film": {"formula": "Bi4Si3O12", "space_group": "I-43d", "lattice_lengths_A": [10.239, 10.239, 10.239], "face": "(110)", "cells_in_the_ending": 1, "outer_planes_before_relaxing": "O, Bi at 0.6 Å, O at 1.1 Å, BiSiO₂ at 1.7 Å (the cut goes through a plane of Bi₂, and leaves it partly filled, with Bi)", "on_the_relaxed_bare_face": "each element's outermost atom lies at a depth of 0.0 Å for O, 0.8 Å for Bi and 1.3 Å for Si", "note": "The lattice lengths are the unstrained crystal's, and the bare levels the strained film's.", "hse06_gap_eV": 4.69, "r2scan_rvv10_gap_without_spin_orbit_coupling_eV": 4.54, "spin_orbit_coupling_included": true, "bare_ionisation_energy_eV": 7.27, "bare_electron_affinity_eV": 2.58}, "fit": "2 cells of Bi₄Si₃O₁₂(110) on 4 of BaPdS₂(010), with [1-11] along [101], in 151.9 Å² and 350 atoms; the film is strained by +3.6% and −1.1% in the plane and −0.3% along its normal", "values": {"valence_offset_eV": -2.42, "conduction_offset_eV": 1.07, "work_of_separation_J_per_m2": 0.57, "shortest_distance_across_A": 2.63, "interface_dipole_eV": 0.7, "alignment": "straddling (type I), with the lower conduction edge in BaPdS₂ and the higher valence edge in BaPdS₂"}, "standard_errors": {}, "definitions": {"valence_offset_eV": "The film's valence edge less the substrate's.", "conduction_offset_eV": "The film's conduction edge less the substrate's.", "work_of_separation_J_per_m2": "The energy to part the interface into two relaxed slabs, with the film still strained.", "shortest_distance_across_A": "The shortest distance between an atom of the substrate and one of the film.", "interface_dipole_eV": "How far joining raises the film's levels against the substrate's, from where a common vacuum level puts them."}, "search": ["the learned potential PET-MAD, with D3's dispersion, relaxed 32 placings, and has a work of separation of 0.60 J/m² for this one", "BaPdS₂ ends, before relaxing and in one cell of its face, in Ba, S₂ at 0.6 Å, Pd₂ at 1.6 Å, S₂ at 2.6 Å", "Bi₄Si₃O₁₂ ends, before relaxing and in one cell of its face, in O, Bi at 0.6 Å, O at 1.1 Å, BiSiO₂ at 1.7 Å (the cut goes through a plane of Bi₂, and leaves it partly filled, with Bi)"], "other_endings": [], "bonding": "shortest distance across 2.63 Å (O–Ba, the film's atom first); contacts within 1.17 times their covalent radii and 0.7 Å of both atoms' shortest: O–Ba 6.6 per nm² at 2.63–3.13 Å, Bi–S 2.0 per nm² at 2.63–2.88 Å, Bi–Pd 0.7 per nm² at 3.16 Å, Si–Ba 0.7 per nm² at 3.28 Å, Bi–Ba 0.7 per nm² at 3.79 Å", "structure": {"cell_A": [[5.605, 6.777, 0.0], [-11.21, 13.554, 0.0], [0.0, 0.0, 57.6]], "symbols": "Ba S S Pd Pd S S Ba Ba S S Pd Pd S S Ba Ba S S Pd Pd S S Ba Ba S S Pd Pd S S Ba Ba S S Pd Pd S S Ba Ba S S Pd Pd S S Ba Ba S S Pd Pd S S Ba Ba S S Pd Pd S S Ba Ba S S Pd Pd S S Ba Ba S S Pd Pd S S Ba Ba S S Pd Pd S S Ba Ba S S Pd Pd S S Ba Ba S S Pd Pd S S Ba Ba S S Pd Pd S S Ba Ba S S Pd Pd S S Ba Ba S S Pd Pd S S Ba Ba S S Pd Pd S S Ba Ba S S Pd Pd S S Ba Ba S S Pd Pd S S Ba Ba S S Pd Pd S S Ba O Bi O Si O O Bi O O Si O O Bi O O Si O O Bi Bi O O Si O O Bi O O Si O O Bi O O Si O O Bi Bi O O Si O O Bi O O Si O O Bi O O Si O O Bi Bi O O Si O O Bi O O Si O O Bi O O Si O O Bi Bi O O Si O O Bi O O Si O O Bi O O Si O Bi O O Bi O Si O O Bi O O Si O O Bi O O Si O O Bi Bi O O Si O O Bi O O Si O O Bi O O Si O O Bi Bi O O Si O O Bi O O Si O O Bi O O Si O O Bi Bi O O Si O O Bi O O Si O O Bi O O Si O O Bi Bi O O Si O O Bi O O Si O O Bi O O Si O Bi O", "substrate_atoms": 160, "positions_from_the_learned_potential_A": [[-4.21, 10.17, 6.71], [-1.4, 8.39, 7.05], [-1.4, 11.95, 7.05], [-2.8, 6.78, 8.1], [-5.61, 6.78, 8.1], [-4.2, 11.95, 9.17], [-4.2, 8.4, 9.17], [-1.4, 10.17, 9.74], [-4.2, 6.78, 11.87], [-1.4, 11.77, 12.45], [-1.4, 8.56, 12.45], [-2.8, 10.17, 13.48], [-5.6, 10.17, 13.48], [-4.2, 8.56, 14.5], [-4.2, 11.77, 14.5], [-1.4, 6.78, 15.08], [-4.2, 10.17, 17.2], [-1.4, 8.39, 17.78], [-1.4, 11.95, 17.78], [-2.8, 6.78, 18.81], [-5.6, 6.78, 18.81], [-4.2, 11.95, 19.84], [-4.2, 8.39, 19.84], [-1.4, 10.17, 20.41], [-4.2, 6.78, 22.54], [-1.4, 11.77, 23.11], [-1.4, 8.56, 23.11], [-2.8, 10.17, 24.14], [-5.6, 10.17, 24.14], [-4.2, 8.56, 25.17], [-4.2, 11.77, 25.17], [-1.4, 6.78, 25.75], [-4.15, 10.18, 27.85], [-1.47, 8.35, 28.44], [-1.34, 11.7, 28.31], [-2.86, 6.75, 29.51], [0.03, 13.43, 29.23], [-4.19, 12.0, 30.54], [-4.42, 8.27, 30.43], [-1.53, 9.77, 31.2], [-4.21, 16.95, 6.71], [-1.4, 15.17, 7.05], [-7.01, 11.95, 7.05], [-2.8, 13.56, 8.1], [-5.61, 13.56, 8.1], [-9.81, 11.95, 9.17], [-4.2, 15.17, 9.17], [-7.0, 10.17, 9.74], [-4.2, 13.55, 11.87], [-7.01, 11.77, 12.45], [-7.01, 8.56, 12.45], [-8.41, 10.17, 13.48], [-5.6, 16.94, 13.48], [-4.2, 15.33, 14.5], [-4.2, 18.55, 14.5], [-1.4, 13.55, 15.08], [-4.2, 16.94, 17.2], [-1.4, 15.16, 17.78], [-7.01, 11.95, 17.78], [-2.8, 13.55, 18.81], [-5.6, 13.55, 18.81], [-9.81, 11.95, 19.84], [-4.2, 15.16, 19.84], [-7.01, 10.17, 20.41], [-4.2, 13.55, 22.54], [-7.01, 11.77, 23.11], [-7.01, 8.56, 23.11], [-8.41, 10.17, 24.14], [-5.6, 16.94, 24.14], [-4.2, 15.33, 25.17], [-4.2, 18.55, 25.17], [-1.4, 13.55, 25.75], [-4.6, 17.13, 27.88], [-1.32, 15.09, 28.29], [-6.99, 11.92, 28.36], [-2.7, 13.41, 29.29], [-5.54, 13.55, 29.33], [-9.73, 11.96, 30.56], [-3.95, 15.13, 30.06], [-7.14, 10.21, 30.74], [1.4, 3.39, 6.71], [-7.01, 15.17, 7.05], [4.2, 5.17, 7.05], [-8.4, 13.56, 8.1], [-0.0, 0.01, 8.1], [1.4, 5.17, 9.17], [-9.81, 15.17, 9.17], [-7.0, 16.94, 9.74], [-9.81, 13.55, 11.87], [-7.01, 18.55, 12.45], [-7.01, 15.33, 12.45], [2.8, 3.39, 13.48], [0.0, 3.39, 13.48], [1.4, 1.78, 14.5], [1.4, 5.0, 14.5], [-7.01, 13.55, 15.08], [1.4, 3.39, 17.2], [-7.01, 15.16, 17.78], [4.2, 5.17, 17.78], [-8.41, 13.55, 18.81], [0.0, 0.0, 18.81], [1.4, 5.17, 19.84], [-9.81, 15.16, 19.84], [-7.01, 16.94, 20.41], [-9.81, 13.55, 22.54], [-7.01, 18.55, 23.11], [-7.01, 15.33, 23.11], [2.8, 3.39, 24.14], [0.0, 3.39, 24.14], [1.4, 1.78, 25.17], [1.4, 5.0, 25.17], [-7.01, 13.55, 25.75], [1.53, 3.4, 28.01], [-7.0, 15.16, 28.42], [4.11, 5.25, 28.49], [-8.37, 13.54, 29.49], [5.59, 6.76, 29.56], [1.33, 5.22, 30.61], [-9.78, 15.12, 30.49], [-5.56, 15.29, 32.48], [1.4, 10.17, 6.71], [4.2, 8.39, 7.05], [-1.4, 5.17, 7.05], [2.81, 6.78, 8.1], [-0.0, 6.78, 8.1], [-4.2, 5.17, 9.17], [1.4, 8.4, 9.17], [-1.4, 3.39, 9.74], [1.4, 6.78, 11.87], [-1.4, 5.0, 12.45], [-1.4, 1.78, 12.45], [2.8, 10.17, 13.48], [-0.0, 10.17, 13.48], [1.4, 8.56, 14.5], [1.4, 11.77, 14.5], [4.2, 6.78, 15.08], [1.4, 10.17, 17.2], [4.2, 8.39, 17.78], [-1.4, 5.17, 17.78], [2.8, 6.78, 18.81], [0.0, 6.78, 18.81], [-4.2, 5.17, 19.84], [1.4, 8.39, 19.84], [-1.4, 3.39, 20.41], [1.4, 6.78, 22.54], [-1.4, 5.0, 23.11], [-1.4, 1.78, 23.11], [2.8, 10.17, 24.14], [-0.0, 10.17, 24.14], [1.4, 8.56, 25.17], [1.4, 11.77, 25.17], [4.2, 6.78, 25.75], [1.44, 10.06, 27.93], [4.19, 8.44, 28.64], [-1.44, 5.15, 28.52], [2.76, 6.82, 29.6], [-0.06, 6.79, 29.58], [-4.25, 5.18, 30.6], [1.35, 8.37, 30.67], [-1.51, 3.79, 31.38], [0.65, 4.12, 50.89], [-0.04, 13.54, 50.18], [0.69, 11.59, 49.88], [-0.15, 3.54, 49.62], [-1.22, 2.33, 49.76], [-1.63, 13.0, 48.85], [-0.44, 7.17, 49.26], [-0.3, 9.25, 49.0], [-3.66, 9.62, 48.74], [0.62, 10.53, 48.65], [-0.8, 4.74, 48.7], [2.12, 10.02, 48.2], [3.48, 8.03, 48.25], [-4.89, 7.34, 48.14], [-2.29, 7.21, 48.26], [-3.53, 8.26, 47.89], [0.81, 6.98, 47.58], [-0.0, 11.24, 47.29], [-0.87, 13.18, 46.72], [-2.2, 4.75, 47.01], [-1.31, 2.61, 46.53], [-3.3, 8.63, 46.32], [0.86, 6.34, 46.06], [-6.17, 8.88, 45.89], [-0.39, 5.32, 45.8], [-0.95, 9.52, 45.78], [-2.05, 11.45, 45.52], [-4.84, 6.27, 45.27], [-0.72, 1.88, 45.14], [0.73, 7.58, 45.0], [3.89, 7.47, 44.71], [-4.5, 8.69, 44.53], [-2.8, 4.85, 44.47], [0.51, 10.4, 44.45], [1.2, 11.86, 44.25], [-2.0, 9.01, 43.92], [-0.55, 2.91, 43.88], [-0.94, 5.01, 43.34], [1.87, 8.4, 43.35], [2.26, 6.29, 42.81], [0.8, 12.4, 42.76], [-1.6, 8.47, 42.44], [-2.3, 7.01, 42.24], [-0.0, 8.23, 42.22], [-1.7, 12.08, 42.16], [1.08, 4.09, 41.97], [-2.08, 4.19, 41.69], [2.09, 5.29, 41.53], [-2.1, 9.62, 41.38], [-4.85, 8.08, 41.11], [-3.78, 6.14, 40.92], [2.38, 8.75, 40.88], [-3.42, 12.18, 40.82], [-1.94, 2.95, 40.63], [-0.5, 12.08, 40.33], [1.44, 6.06, 40.24], [0.67, 8.07, 39.74], [-3.53, 9.76, 39.73], [-2.77, 7.76, 39.22], [-1.9, 3.61, 39.14], [-0.54, 11.42, 38.84], [0.79, 10.48, 38.65], [-1.82, 10.44, 38.59], [0.43, 4.44, 38.55], [-0.65, 6.39, 38.36], [2.07, 7.88, 38.01], [-2.09, 6.98, 37.98], [-0.71, 12.61, 37.72], [-3.13, 5.83, 37.5], [2.51, 10.43, 37.29], [-4.22, 10.43, 37.38], [1.94, 5.26, 37.23], [2.56, 6.73, 36.96], [-0.62, 4.14, 36.51], [-1.8, 8.03, 36.73], [-2.39, 10.38, 36.27], [-5.13, 6.8, 36.14], [1.08, 11.54, 35.49], [2.02, 7.24, 35.47], [-0.21, 3.35, 35.14], [-1.11, 1.94, 35.18], [-1.29, 13.52, 34.85], [-0.59, 7.29, 35.07], [-0.08, 9.3, 35.08], [-3.69, 9.06, 35.19], [0.79, 10.46, 34.31], [-0.38, 4.1, 33.73], [2.16, 9.83, 33.71], [3.11, 7.84, 33.8], [-4.38, 7.16, 33.66], [-1.88, 7.93, 33.48], [-3.4, 8.48, 33.7], [-0.17, 11.13, 33.15], [-0.24, 13.18, 32.38], [-3.67, 9.73, 32.73], [-2.15, 14.29, 50.89], [2.76, 3.37, 50.18], [-7.72, 14.98, 49.88], [-2.95, 13.71, 49.62], [-4.02, 12.5, 49.76], [1.17, 2.83, 48.85], [-3.24, 17.33, 49.26], [-8.71, 12.63, 49.0], [4.74, 6.23, 48.74], [-7.79, 13.92, 48.65], [-3.6, 14.91, 48.7], [-6.29, 13.41, 48.2], [-4.93, 11.42, 48.25], [-7.69, 17.51, 48.14], [-5.09, 17.38, 48.26], [-6.34, 18.43, 47.89], [-7.6, 10.37, 47.58], [-8.41, 14.63, 47.29], [1.93, 3.01, 46.72], [-5.01, 14.91, 47.01], [-4.11, 12.78, 46.53], [-6.1, 18.79, 46.32], [-7.55, 9.73, 46.06], [2.23, 5.49, 45.89], [-3.19, 15.49, 45.8], [-9.36, 12.91, 45.78], [0.75, 1.28, 45.52], [-7.64, 16.43, 45.27], [-3.52, 12.05, 45.14], [-7.68, 10.97, 45.0], [-4.52, 10.86, 44.71], [3.91, 5.3, 44.53], [-5.61, 15.01, 44.47], [-7.9, 13.79, 44.45], [-7.21, 15.25, 44.25], [-4.8, 19.18, 43.92], [-3.35, 13.07, 43.88], [-3.74, 15.18, 43.34], [-6.54, 11.78, 43.35], [-6.15, 9.68, 42.81], [-7.61, 15.79, 42.76], [-4.4, 18.64, 42.44], [-5.1, 17.18, 42.24], [-8.41, 11.62, 42.22], [1.11, 1.91, 42.16], [-1.72, 14.25, 41.97], [-4.88, 14.36, 41.69], [-6.32, 8.68, 41.53], [-10.51, 13.0, 41.38], [3.56, 4.69, 41.11], [-6.58, 16.3, 40.92], [-6.03, 12.14, 40.88], [-0.62, 2.02, 40.82], [-4.75, 13.12, 40.63], [-8.9, 15.47, 40.33], [-6.97, 9.45, 40.24], [-7.73, 11.46, 39.74], [4.88, 6.37, 39.73], [-5.57, 17.92, 39.22], [-4.7, 13.78, 39.14], [-8.95, 14.81, 38.84], [-7.62, 13.87, 38.65], [-10.23, 13.83, 38.59], [-2.38, 14.61, 38.55], [-3.45, 16.55, 38.36], [-6.54, 11.4, 37.91], [-4.91, 17.15, 37.97], [2.02, 2.55, 37.89], [-5.89, 15.98, 37.47], [-5.92, 13.77, 37.31], [4.17, 6.51, 37.04], [-6.33, 8.76, 37.34], [-5.81, 10.26, 37.0], [-3.26, 14.17, 36.62], [-4.65, 18.22, 36.73], [-10.83, 13.75, 35.99], [-8.0, 16.8, 36.27], [-7.75, 14.56, 35.9], [-6.16, 10.64, 35.45], [-2.89, 13.8, 35.07], [-3.53, 12.24, 34.86], [1.32, 2.73, 35.19], [-3.47, 17.37, 35.12], [-8.89, 12.65, 34.5], [5.01, 6.31, 33.99], [-7.77, 13.84, 34.43], [-3.46, 14.91, 34.06], [-6.29, 13.27, 34.06], [-5.1, 11.42, 33.75], [3.16, 4.57, 34.34], [-5.38, 17.33, 34.19], [-6.57, 18.32, 33.61], [-8.02, 15.02, 33.34], [2.14, 3.33, 32.75], [-6.97, 17.65, 32.17]], "relaxed_positions_A": [[-4.21, 10.17, 6.71], [-1.4, 8.39, 7.05], [-1.4, 11.95, 7.05], [-2.8, 6.78, 8.1], [-5.61, 6.78, 8.1], [-4.2, 11.95, 9.17], [-4.2, 8.4, 9.17], [-1.4, 10.17, 9.74], [-4.2, 6.78, 11.87], [-1.4, 11.77, 12.45], [-1.4, 8.56, 12.45], [-2.8, 10.17, 13.48], [-5.6, 10.17, 13.48], [-4.2, 8.56, 14.5], [-4.2, 11.77, 14.5], [-1.4, 6.78, 15.08], [-4.2, 10.17, 17.2], [-1.4, 8.39, 17.78], [-1.4, 11.95, 17.78], [-2.8, 6.78, 18.81], [-5.6, 6.78, 18.81], [-4.2, 11.95, 19.84], [-4.2, 8.39, 19.84], [-1.4, 10.17, 20.41], [-4.2, 6.78, 22.54], [-1.4, 11.77, 23.11], [-1.4, 8.56, 23.11], [-2.8, 10.17, 24.14], [-5.6, 10.17, 24.14], [-4.2, 8.56, 25.17], [-4.2, 11.77, 25.17], [-1.4, 6.78, 25.75], [-4.16, 10.21, 27.83], [-1.45, 8.35, 28.47], [-1.33, 11.68, 28.32], [-2.85, 6.78, 29.51], [0.05, 13.42, 29.13], [-4.22, 11.99, 30.59], [-4.48, 8.27, 30.38], [-1.55, 9.8, 31.18], [-4.21, 16.95, 6.71], [-1.4, 15.17, 7.05], [-7.01, 11.95, 7.05], [-2.8, 13.56, 8.1], [-5.61, 13.56, 8.1], [-9.81, 11.95, 9.17], [-4.2, 15.17, 9.17], [-7.0, 10.17, 9.74], [-4.2, 13.55, 11.87], [-7.01, 11.77, 12.45], [-7.01, 8.56, 12.45], [-8.41, 10.17, 13.48], [-5.6, 16.94, 13.48], [-4.2, 15.33, 14.5], [-4.2, 18.55, 14.5], [-1.4, 13.55, 15.08], [-4.2, 16.94, 17.2], [-1.4, 15.16, 17.78], [-7.01, 11.95, 17.78], [-2.8, 13.55, 18.81], [-5.6, 13.55, 18.81], [-9.81, 11.95, 19.84], [-4.2, 15.16, 19.84], [-7.01, 10.17, 20.41], [-4.2, 13.55, 22.54], [-7.01, 11.77, 23.11], [-7.01, 8.56, 23.11], [-8.41, 10.17, 24.14], [-5.6, 16.94, 24.14], [-4.2, 15.33, 25.17], [-4.2, 18.55, 25.17], [-1.4, 13.55, 25.75], [-4.63, 17.16, 27.86], [-1.34, 15.06, 28.32], [-6.98, 11.94, 28.37], [-2.68, 13.37, 29.33], [-5.51, 13.55, 29.32], [-9.71, 11.95, 30.57], [-3.9, 15.13, 29.99], [-7.12, 10.22, 30.73], [1.4, 3.39, 6.71], [-7.01, 15.17, 7.05], [4.2, 5.17, 7.05], [-8.4, 13.56, 8.1], [-0.0, 0.01, 8.1], [1.4, 5.17, 9.17], [-9.81, 15.17, 9.17], [-7.0, 16.94, 9.74], [-9.81, 13.55, 11.87], [-7.01, 18.55, 12.45], [-7.01, 15.33, 12.45], [2.8, 3.39, 13.48], [0.0, 3.39, 13.48], [1.4, 1.78, 14.5], [1.4, 5.0, 14.5], [-7.01, 13.55, 15.08], [1.4, 3.39, 17.2], [-7.01, 15.16, 17.78], [4.2, 5.17, 17.78], [-8.41, 13.55, 18.81], [0.0, 0.0, 18.81], [1.4, 5.17, 19.84], [-9.81, 15.16, 19.84], [-7.01, 16.94, 20.41], [-9.81, 13.55, 22.54], [-7.01, 18.55, 23.11], [-7.01, 15.33, 23.11], [2.8, 3.39, 24.14], [0.0, 3.39, 24.14], [1.4, 1.78, 25.17], [1.4, 5.0, 25.17], [-7.01, 13.55, 25.75], [1.56, 3.4, 28.01], [-6.99, 15.15, 28.46], [4.09, 5.28, 28.53], [-8.35, 13.54, 29.53], [5.6, 6.76, 29.6], [1.33, 5.24, 30.63], [-9.78, 15.13, 30.54], [-5.56, 15.27, 32.4], [1.4, 10.17, 6.71], [4.2, 8.39, 7.05], [-1.4, 5.17, 7.05], [2.81, 6.78, 8.1], [-0.0, 6.78, 8.1], [-4.2, 5.17, 9.17], [1.4, 8.4, 9.17], [-1.4, 3.39, 9.74], [1.4, 6.78, 11.87], [-1.4, 5.0, 12.45], [-1.4, 1.78, 12.45], [2.8, 10.17, 13.48], [0.0, 10.17, 13.48], [1.4, 8.56, 14.5], [1.4, 11.77, 14.5], [4.2, 6.78, 15.08], [1.4, 10.17, 17.2], [4.2, 8.39, 17.78], [-1.4, 5.17, 17.78], [2.8, 6.78, 18.81], [0.0, 6.78, 18.81], [-4.2, 5.17, 19.84], [1.4, 8.39, 19.84], [-1.4, 3.39, 20.41], [1.4, 6.78, 22.54], [-1.4, 5.0, 23.11], [-1.4, 1.78, 23.11], [2.8, 10.17, 24.14], [0.0, 10.17, 24.14], [1.4, 8.56, 25.17], [1.4, 11.77, 25.17], [4.2, 6.78, 25.75], [1.45, 10.04, 27.92], [4.2, 8.45, 28.71], [-1.42, 5.19, 28.55], [2.76, 6.84, 29.66], [-0.05, 6.82, 29.63], [-4.22, 5.18, 30.57], [1.34, 8.37, 30.78], [-1.49, 3.78, 31.34], [0.69, 4.1, 50.85], [-0.0, 13.51, 50.15], [0.73, 11.56, 49.85], [-0.11, 3.51, 49.58], [-1.18, 2.31, 49.73], [-1.59, 12.97, 48.82], [-0.4, 7.14, 49.23], [-0.26, 9.22, 48.96], [-3.62, 9.59, 48.7], [0.65, 10.5, 48.62], [-0.76, 4.72, 48.66], [2.16, 10.0, 48.17], [3.51, 8.0, 48.22], [-4.85, 7.31, 48.11], [-2.25, 7.18, 48.23], [-3.5, 8.24, 47.85], [0.85, 6.95, 47.54], [0.04, 11.22, 47.26], [-0.83, 13.15, 46.68], [-2.17, 4.72, 46.97], [-1.27, 2.58, 46.49], [-3.26, 8.6, 46.28], [0.89, 6.32, 46.03], [-6.14, 8.85, 45.86], [-0.35, 5.3, 45.77], [-0.91, 9.49, 45.75], [-2.01, 11.42, 45.48], [-4.8, 6.24, 45.23], [-0.68, 1.85, 45.11], [0.77, 7.55, 44.96], [3.92, 7.45, 44.68], [-4.46, 8.66, 44.49], [-2.76, 4.82, 44.43], [0.55, 10.37, 44.42], [1.24, 11.83, 44.21], [-1.96, 8.99, 43.89], [-0.51, 2.88, 43.84], [-0.9, 4.98, 43.31], [1.91, 8.37, 43.31], [2.29, 6.27, 42.77], [0.84, 12.37, 42.72], [-1.56, 8.44, 42.4], [-2.26, 6.98, 42.2], [0.04, 8.2, 42.19], [-1.66, 12.05, 42.12], [1.12, 4.06, 41.94], [-2.04, 4.16, 41.65], [2.13, 5.26, 41.49], [-2.06, 9.59, 41.35], [-4.81, 8.05, 41.07], [-3.74, 6.11, 40.88], [2.42, 8.73, 40.85], [-3.38, 12.15, 40.78], [-1.9, 2.92, 40.6], [-0.46, 12.05, 40.3], [1.48, 6.04, 40.21], [0.71, 8.04, 39.7], [-3.49, 9.73, 39.7], [-2.73, 7.73, 39.19], [-1.86, 3.58, 39.1], [-0.5, 11.39, 38.8], [0.83, 10.46, 38.62], [-1.78, 10.42, 38.55], [0.46, 4.42, 38.52], [-0.61, 6.36, 38.32], [2.1, 7.85, 38.01], [-2.06, 6.95, 37.93], [-0.68, 12.59, 37.71], [-3.09, 5.79, 37.48], [2.54, 10.42, 37.24], [-4.17, 10.34, 37.37], [1.95, 5.24, 37.19], [2.57, 6.72, 36.93], [-0.61, 4.1, 36.52], [-1.76, 7.99, 36.69], [-2.36, 10.34, 36.21], [-5.13, 6.77, 36.08], [1.07, 11.5, 35.49], [2.02, 7.25, 35.45], [-0.19, 3.34, 35.12], [-1.11, 1.92, 35.11], [-1.29, 13.51, 34.86], [-0.58, 7.25, 34.99], [-0.09, 9.27, 35.0], [-3.64, 9.01, 35.18], [0.78, 10.45, 34.27], [-0.34, 4.14, 33.74], [2.19, 9.84, 33.71], [3.06, 7.84, 33.72], [-4.39, 7.14, 33.65], [-1.88, 7.88, 33.42], [-3.4, 8.44, 33.67], [-0.16, 11.14, 33.13], [-0.2, 13.19, 32.28], [-3.68, 9.7, 32.72], [-2.11, 14.26, 50.85], [2.8, 3.34, 50.15], [-7.68, 14.95, 49.85], [-2.91, 13.68, 49.58], [-3.99, 12.47, 49.73], [1.21, 2.81, 48.82], [-3.21, 17.31, 49.23], [-8.67, 12.61, 48.96], [4.78, 6.2, 48.7], [-7.75, 13.89, 48.62], [-3.57, 14.88, 48.66], [-6.25, 13.38, 48.17], [-4.89, 11.39, 48.22], [-7.65, 17.48, 48.11], [-5.06, 17.35, 48.23], [-6.3, 18.4, 47.85], [-7.56, 10.34, 47.54], [-8.37, 14.61, 47.26], [1.97, 2.99, 46.68], [-4.97, 14.89, 46.97], [-4.08, 12.75, 46.49], [-6.06, 18.77, 46.28], [-7.51, 9.71, 46.03], [2.27, 5.47, 45.86], [-3.15, 15.46, 45.77], [-9.32, 12.88, 45.75], [0.79, 1.25, 45.48], [-7.6, 16.41, 45.23], [-3.48, 12.02, 45.11], [-7.64, 10.94, 44.96], [-4.48, 10.83, 44.68], [3.95, 5.27, 44.49], [-5.57, 14.98, 44.43], [-7.86, 13.76, 44.42], [-7.17, 15.22, 44.21], [-4.76, 19.15, 43.89], [-3.31, 13.04, 43.84], [-3.7, 15.15, 43.31], [-6.5, 11.76, 43.31], [-6.11, 9.66, 42.77], [-7.57, 15.76, 42.72], [-4.36, 18.61, 42.4], [-5.06, 17.15, 42.2], [-8.37, 11.59, 42.19], [1.15, 1.88, 42.12], [-1.68, 14.22, 41.94], [-4.84, 14.33, 41.65], [-6.28, 8.65, 41.49], [-10.47, 12.98, 41.35], [3.59, 4.66, 41.07], [-6.54, 16.28, 40.88], [-5.99, 12.11, 40.85], [-0.58, 1.99, 40.78], [-4.71, 13.09, 40.6], [-8.87, 15.44, 40.3], [-6.93, 9.42, 40.21], [-7.69, 11.43, 39.7], [4.92, 6.35, 39.7], [-5.53, 17.9, 39.19], [-4.66, 13.75, 39.1], [-8.91, 14.78, 38.8], [-7.58, 13.85, 38.62], [-10.19, 13.81, 38.55], [-2.34, 14.58, 38.52], [-3.41, 16.52, 38.32], [-6.47, 11.37, 37.93], [-4.87, 17.12, 37.92], [2.09, 2.55, 37.88], [-5.87, 15.93, 37.46], [-5.89, 13.75, 37.26], [4.18, 6.52, 37.0], [-6.3, 8.72, 37.32], [-5.77, 10.23, 36.99], [-3.27, 14.14, 36.62], [-4.62, 18.17, 36.68], [-10.85, 13.77, 35.86], [-7.99, 16.76, 36.19], [-7.72, 14.52, 35.88], [-6.1, 10.63, 35.45], [-2.89, 13.78, 35.06], [-3.54, 12.22, 34.84], [1.31, 2.67, 35.23], [-3.49, 17.38, 35.02], [-8.92, 12.68, 34.44], [5.03, 6.3, 33.92], [-7.77, 13.85, 34.38], [-3.5, 14.9, 34.08], [-6.3, 13.24, 34.01], [-5.09, 11.41, 33.7], [3.15, 4.6, 34.3], [-5.42, 17.31, 34.15], [-6.59, 18.31, 33.56], [-8.01, 15.07, 33.34], [2.15, 3.35, 32.65], [-6.98, 17.64, 32.12]], "largest_force_eV_per_A": 0.049}, "notes_on_the_results": {"warnings": ["Bi₄Si₃O₁₂'s bare levels, and so the dipole, are those of its partly filled plane, and may be far from a real surface's. So may the line-up, where the crystals hardly bond.", "The joined cell has rearranged, moving an atom of Ba in BaPdS₂ by 2.6 Å and an atom of O in Bi₄Si₃O₁₂ by 1.5 Å, and another search could end elsewhere.", "The crystals have begun to react or mix, and the values include that. These atoms have lost at least half of their shortest bonds to their own crystal, and are bonded to the other: 1 Ba of BaPdS₂ (from S to O).", "Alone, the slab of Bi₄Si₃O₁₂ has rearranged, moving an atom of O by 1.2 Å. Its bare levels are that slab's, and the work is measured against it.", "The comparison with measurements had no search of the whole zone, and took every spin–orbit shift from r²SCAN, so it doesn't test how the edges of Bi₄Si₃O₁₂ are found here."]}, "run_times": ["structure search with the learned potential PET-MAD and D3 (350 atoms): 1,555 s on 16 vCPUs (AMD EPYC).", "r²SCAN+rVV10 potentials and edges of a bulk crystal in our DFT code, 2 runs (8 to 38 atoms): 9 to 25 s each on 16 vCPUs (AMD EPYC, Intel Xeon).", "HSE06 band edges of a bulk crystal in our DFT code (8 atoms): 12 s on 16 vCPUs (AMD EPYC).", "HSE06 band edges of a bulk crystal in our DFT code (38 atoms): 42 s on 60 vCPUs (AMD EPYC).", "r²SCAN+rVV10 relaxation of a slab in our DFT code (350 atoms): 1,046 s on 60 vCPUs (AMD EPYC).", "r²SCAN+rVV10 single point of a slab in our DFT code (350 atoms): 1,002 s on 60 vCPUs (Intel Xeon).", "r²SCAN+rVV10 relaxation of a slab in our DFT code, 2 runs (160 to 190 atoms): 175 to 254 s each on 16 vCPUs (AMD EPYC, Intel Xeon).", "r²SCAN+rVV10 single point of a slab in our DFT code, 2 runs (160 to 190 atoms): 361 to 368 s each on 16 vCPUs (Intel Xeon).", "HSE06 band edges of BaPdS₂, at listed points and over the zone, in our DFT code (8 atoms): 16 s on 16 vCPUs (AMD EPYC).", "HSE06 band edges of Bi₄Si₃O₁₂, at listed points and over the zone, in our DFT code (38 atoms): 83 s on 16 vCPUs (Intel Xeon).", "HSE06 band edges of Bi₄Si₃O₁₂ over the zone, without and with spin–orbit coupling, each started from r²SCAN, in our DFT code (38 atoms): 3,776 s on 16 vCPUs (Intel Xeon)."]}